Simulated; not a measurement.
{"formula": "Rb2AuTaSe4", "space_group": "Fddd", "property": "orbital make-up of the electronic states", "method": {"name": "r²SCAN+rVV10, with Löwdin's projections of the states", "program": "our DFT code", "known_error": "In our tests on 61 crystals, our DFT code and VASP agreed within 0.05 eV on a centre and 1 point on a share nine times in ten, but another choice of orbitals often changes a share by 10 to 60% of itself, and typically moves a centre by 0.1 eV, or by 0.3 for an early metal's d and 0.7 for a metal's p."}, "notes": ["Our DFT code projects the states on free atoms' orbitals, made orthogonal by Löwdin's method, and our own script averages over energy, so counts and shares are approximate.", "A shell's centre is the mean energy of the middle 80% of its filled states, over all its element's atoms, and its marks are the means around their 10% and 90% points. Its count includes its share of the bonds, so a formally empty shell has one too.", "Energies are from the valence-band top, and states are counted down to −12 eV, or −17 for Rb 4p, Ta 5d and Se 4p. A shell may have gaps between its marks, so its centre is a mean and needn't be a level. Weight in a distant band can pull a mark far out, and the centre too.", "The shares of the highest filled and the lowest empty state are means over any states that are degenerate with them. Those within 0.3 eV can differ, since a flatter band nearby can outweigh that state.", "The rest of the states lies in shells that aren't named, such as most elements' outer s, or in no orbital, as between the atoms. Most metals' empty p shells aren't projected on, so their neighbours' counts and shares take in part of that weight.", "The remaining notes are on the crystal's structure and ground state.", "The gap in r²SCAN+rVV10 is typically 20 to 30% too narrow, by our tests."], "structure": {"origin_choice": 2, "cell": {"a": 5.951, "b": 13.871, "c": 24.196}, "sites": [["Rb", "16g", 0.125, 0.125, 0.4427], ["Au", "8a", 0.125, 0.125, 0.125], ["Ta", "8b", 0.125, 0.125, 0.625], ["Se", "32h", 0.0977, 0.2713, 0.934]], "relaxed_in": "r²SCAN+rVV10", "starting_structure": "a guess, made by putting other elements into another crystal's structure, and relaxing or resizing it with learned potentials"}, "values": {"filled_shells": {"Rb 4p": {"electrons_per_atom": 6.0, "centre_eV": -10.78, "lower_mark_eV": -10.9, "upper_mark_eV": -10.7}, "Au 5d": {"electrons_per_atom": 9.6, "centre_eV": -3.57, "lower_mark_eV": -4.6, "upper_mark_eV": -1.1}, "Ta 5d": {"electrons_per_atom": 3.8, "centre_eV": null, "lower_mark_eV": null, "upper_mark_eV": -1.5}, "Se 4p": {"electrons_per_atom": 4.7, "centre_eV": -2.25, "lower_mark_eV": -4.3, "upper_mark_eV": -0.5}}, "shares_within_0.3_eV_of_the_valence_band_top_percent": {"Se 4p": 79, "Au 5d": 17, "Ta 5d": 1, "the rest": 3}, "shares_within_0.3_eV_of_the_conduction_band_bottom_percent": {"Ta 5d": 53, "Se 4p": 28, "Au 5d": 2, "the rest": 17}, "shares_of_the_highest_filled_state_percent": {"Se 4p": 81, "Au 5d": 16, "the rest": 2}, "shares_of_the_lowest_empty_state_percent": {"Ta 5d": 48, "Se 4p": 28, "Au 5d": 4, "the rest": 19}}, "ground_state": {"method": "r²SCAN+rVV10", "program": "our DFT code", "energy_above_hull_meV_per_atom": 3, "magnetic_order": "none"}, "notes_on_the_results": {"notes": ["Part of Ta 5d lies far down, among the s bands, which pull its lower mark down to −8.2 eV, and can pull its centre too, which comes out at −2.72 eV, so neither is given as a value.", "The highest energy at which Rb 4p holds most of the states is −10.65 eV, and the next band begins 5.05 eV above that.", "These states are calculated without spin–orbit coupling, which would split Au 5d, Rb 4p, Se 4p and Ta 5d."]}, "run_times": {"this_property": ["Our DFT code, r²SCAN+rVV10 single point with density of states (16 atoms, 5×5×5 k-mesh, 11×11×11 k-mesh for the density of states): 2.2 min on 16 vCPUs (Intel Xeon)."]}}